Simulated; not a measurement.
{"formula": "Zn4SiS6", "space_group": "Cc", "property": "band gap", "method": {"name": "HSE06, without phonons or spin–orbit coupling, but for the values that name the coupling", "program": "dft", "known_error": "In our tests on 150 semiconductors to which it gave 1 to 4 eV, HSE06 missed the measured gap by 0.3 eV on average, and was up to about 1 eV too narrow in ionic ones."}, "values": {"band_gap_eV": 2.86, "gap_type": "direct", "valence_top_at": "Γ", "conduction_bottom_at": "Γ", "least_direct_gap_eV": 2.86, "band_gap_with_spin_orbit_eV": 2.85}, "structure": {"cell": {"a": 11.678, "b": 6.756, "c": 11.667, "beta": 109.53}, "sites": [["Zn", "4a", 0, 0.0702, 0], ["Zn", "4a", 0.1411, 0.283, 0.3446], ["Zn", "4a", 0.3298, 0.3998, 0.6945], ["Zn", "4a", 0.3453, 0.1044, 0.0024], ["Si", "4a", 0.0763, 0.232, 0.7571], ["S", "4a", 0.1334, 0.487, 0.688], ["S", "4a", 0.1407, 0.0246, 0.1996], ["S", "4a", 0.1461, 0.252, 0.9468], ["S", "4a", 0.3281, 0.2462, 0.5088], ["S", "4a", 0.3863, 0.2581, 0.1949], ["S", "4a", 0.4537, 0.2734, 0.8856]], "relaxed_in": "r²SCAN", "starting_structure": "a guess, made by putting other elements into another crystal's structure, and relaxing or resizing it with learned potentials"}, "ground_state": {"method": "r²SCAN", "program": "dft", "energy_above_hull_meV_per_atom": 70, "band_gap_eV": 2.23, "magnetic_order": "none"}, "notes_on_the_results": {"notes": ["The gap with spin–orbit coupling is HSE06's, less the 0.01 eV that the coupling takes from the gap in r²SCAN on this structure."]}, "run_times": {"this_property": ["HSE06 single point with band energies (22 atoms, 24 k-points, bands at 2 k-points): 38 s on 16 vCPUs (AMD EPYC).", "r²SCAN+SOC single point with band energies (22 atoms, 24 k-points, with a search for the band edges over many further k-points): 1.8 min on 16 vCPUs (AMD EPYC).", "Together these used 39 vCPU-minutes.", "Of these, the runs added for a study of the band edges with spin–orbit coupling (methods run: r²SCAN+SOC) used 29 vCPU-minutes.", "A calculation may also rest on runs that weren't added for it."]}}